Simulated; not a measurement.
{"formula": "FrOCN", "space_group": "Ima2", "property": "Bader charges", "method": {"name": "r²SCAN, with Bader's analysis of the density", "program": "our DFT code", "known_error": "In our tests on over 100 crystals, our DFT code's and VASP's mean charges of an element differed by 0.01 e in the median, and by about 0.3 e at most, in perchlorates, where our DFT code's match a calculation with all the electrons."}, "notes": ["A Bader charge is not an oxidation state: in a salt it's usually smaller, and in an alloy it also counts how the atoms share the space.", "Our own script averages the atoms' charges, and gives any maximum of the density on a bond between two like atoms of a non-metal or metalloid to those atoms.", "The values leave out spin–orbit coupling.", "The remaining notes are on the crystal's structure and ground state.", "Nearly all the compounds of Fr from which the hull is built are copies of like elements' compounds, so a missing competing phase is likelier than usual.", "The gap in r²SCAN is typically 20 to 30% too narrow, by our tests.", "With spin–orbit coupling a gap in r²SCAN is usually too narrow, so it needn't be nearer the real one than the gap without."], "values": {"mean_charges_e": {"Fr": 0.91, "C": 1.92, "O": -1.32, "N": -1.51}, "mean_basin_volumes_Å3": {"Fr": 41.3, "C": 7.7, "O": 19.4, "N": 22.5}}, "structure": {"cell": {"a": 8.259, "b": 6.593, "c": 6.68}, "sites": [["Fr", "4a", 0, 0, 0], ["C", "4b", 0.25, 0.0018, 0.5014], ["O", "4b", 0.25, 0.1303, 0.3701], ["N", "4b", 0.25, 0.6227, 0.1301]], "relaxed_in": "r²SCAN", "starting_structure": "a guess, made by putting other elements into another crystal's structure, with its cell estimated from like compounds, by learned potentials and a fit to DFT's volumes"}, "ground_state": {"method": "r²SCAN", "program": "our DFT code", "energy_above_hull_meV_per_atom": 0, "magnetic_order": "none"}, "run_times": {"this_property": ["Our DFT code, r²SCAN single point with Bader charges (8 atoms, 192 k-points): 31 s on 4 vCPUs (Intel Xeon)."]}}